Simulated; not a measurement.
{"formula": "Fr3Cu3Sb2", "space_group": "R-3m", "property": "Bader charges", "method": {"name": "r²SCAN+rVV10, with Bader's analysis of the density", "program": "our DFT code", "known_error": "In our tests on over 100 crystals, our DFT code's and VASP's mean charges of an element differed by 0.01 e in the median, and by about 0.3 e at most, in perchlorates, where our DFT code's match a calculation with all the electrons."}, "notes": ["Sites are numbered by element in the order of the structure's list, and are given only where an element's atoms differ by 0.05 e or more.", "A Bader charge is not an oxidation state: in a salt it's usually smaller, and in an alloy it also counts how the atoms share the space.", "Our own script averages the atoms' charges, and gives any maximum of the density on a bond between two like atoms of a non-metal or metalloid to those atoms.", "The values leave out spin–orbit coupling.", "The remaining notes are on the crystal's structure and ground state.", "Nearly all the compounds of Fr from which the hull is built are copies of like elements' compounds, so a missing competing phase is likelier than usual.", "The gap in r²SCAN+rVV10 is typically 20 to 30% too narrow, by our tests."], "caution": "The crystal's structure or ground state is in some doubt; see the notes after the results.", "values": {"mean_charges_e": {"Fr": 0.71, "Cu": -0.15, "Sb": -0.83}, "charges_of_unlike_sites_e": {"Fr1": 0.74, "Fr2": 0.69}, "mean_basin_volumes_Å3": {"Fr": 42.4, "Cu": 23.8, "Sb": 42.0}}, "structure": {"cell": {"a": 6.64, "c": 22.201}, "sites": [["Fr", "3a", 0, 0, 0], ["Fr", "6c", 0, 0, 0.4133], ["Cu", "9d", 0.5, 0, 0.5], ["Sb", "6c", 0, 0, 0.2389]], "relaxed_in": "r²SCAN+rVV10", "starting_structure": "a guess, made by putting other elements into a known structure and scaling its cell"}, "ground_state": {"method": "r²SCAN+rVV10", "program": "our DFT code", "energy_above_hull_meV_per_atom": 112, "magnetic_order": "none"}, "notes_on_the_results": {"notes": ["The remaining notes are on the crystal's structure and ground state.", "The crystal's relaxation moved far from the starting structure."]}, "run_times": {"this_property": ["Our DFT code, r²SCAN+rVV10 single point with Bader charges (8 atoms, 196 k-points): 1.7 min on 4 vCPUs (Intel Xeon)."]}}